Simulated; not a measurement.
{"series": "Adsorption of water and the alcohols, ROH, on bare α-MoO₃(010)", "what_changes": "the group R", "about": "These values are gathered from the members' own records, and the series may have further members that aren't given here. A pair of members is compared in the methods that have both. The methods disagree on it if two put it in opposite orders, each by more than any stated margin, and it's otherwise too close to tell if one is within that margin. Signs are counted likewise. A percentage is null where the mean size is within the margin. Agreement between methods doesn't show that they're right.", "quantities": [{"quantity": "adsorption energy, in eV", "methods_and_checks": ["Plane-wave PAW DFT, with one adsorbate in a periodic slab's cell. A learned potential proposed the poses, r²SCAN+rVV10 relaxed the best, and the other functionals took its lowest structure, which they relaxed again on metals and left as it was elsewhere, so another form may be lower in them. Each value is for the lowest structure found in which the adsorbate stays whole, counted from the clean slab and the free adsorbate, and is negative for binding. A member that reacted in every start, or in effect in its lowest structure, is missing. Reactions weren't searched for and no barrier was calculated, so a member with no remark on a lower product may be only metastable too. Members can also differ in their cell, as each one's coverage shows, and unlike surfaces in their slab's thickness and in how fully they're ended."], "members": [{"member": "H2O", "note": "0.8 per nm²; hydrogen-bonded", "r²SCAN+rVV10": -0.37, "rev-vdW-DF2": -0.25, "RPBE-D3": -0.21, "HSE06-D3": -0.25, "ωB97M-V": -0.34}, {"member": "MeOH", "note": "0.8 per nm²; hydrogen-bonded", "r²SCAN+rVV10": -0.42, "rev-vdW-DF2": -0.3, "RPBE-D3": -0.27, "HSE06-D3": -0.3, "ωB97M-V": -0.39}, {"member": "EtOH", "note": "0.8 per nm²; no bond to the surface", "r²SCAN+rVV10": -0.41, "rev-vdW-DF2": -0.3, "RPBE-D3": -0.29, "HSE06-D3": -0.32, "ωB97M-V": -0.38}, {"member": "iPrOH", "note": "0.8 per nm²; hydrogen-bonded", "r²SCAN+rVV10": -0.5, "rev-vdW-DF2": -0.36, "RPBE-D3": -0.34, "HSE06-D3": -0.4, "ωB97M-V": -0.48}, {"member": "BuOH", "note": "0.8 per nm²; hydrogen-bonded", "r²SCAN+rVV10": -0.54, "rev-vdW-DF2": -0.39, "RPBE-D3": -0.38, "HSE06-D3": -0.44, "ωB97M-V": -0.52}], "agreement": {"margin": 0.05, "all methods": {"on_each_member's_sign": {"agree": 5, "disagree": 0}, "on_each_pair's_order": {"agree": 5, "disagree": 0, "too_close_to_tell": 5}}, "rev-vdW-DF2 against r²SCAN+rVV10": {"on_each_member's_sign": {"agree": 5, "disagree": 0}, "on_each_pair's_order": {"agree": 6, "disagree": 0, "too_close_to_tell": 4}, "mean_difference": 0.128, "mean_absolute_difference_as_percent_of_the_mean_size": 28.6, "mean_absolute_difference_in_changes_between_members_as_percent_of_their_mean_size": 23.3}, "RPBE-D3 against r²SCAN+rVV10": {"on_each_member's_sign": {"agree": 5, "disagree": 0}, "on_each_pair's_order": {"agree": 5, "disagree": 0, "too_close_to_tell": 5}, "mean_difference": 0.15, "mean_absolute_difference_as_percent_of_the_mean_size": 33.5, "mean_absolute_difference_in_changes_between_members_as_percent_of_their_mean_size": 20.9}, "HSE06-D3 against r²SCAN+rVV10": {"on_each_member's_sign": {"agree": 5, "disagree": 0}, "on_each_pair's_order": {"agree": 6, "disagree": 0, "too_close_to_tell": 4}, "mean_difference": 0.106, "mean_absolute_difference_as_percent_of_the_mean_size": 23.7, "mean_absolute_difference_in_changes_between_members_as_percent_of_their_mean_size": 18.6}, "ωB97M-V against r²SCAN+rVV10": {"on_each_member's_sign": {"agree": 5, "disagree": 0}, "on_each_pair's_order": {"agree": 6, "disagree": 0, "too_close_to_tell": 4}, "mean_difference": 0.026, "mean_absolute_difference_as_percent_of_the_mean_size": 5.8, "mean_absolute_difference_in_changes_between_members_as_percent_of_their_mean_size": 7.0}}}]}